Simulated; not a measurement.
{"material": "R-3m Bi₂Se₃(0001) on Pnma SrV₂O₆(100)", "family": "junctions of semiconductors and insulators", "design": {"substrate": "SrV2O6", "film": "Bi2Se3", "fit": 1}, "method": "One abrupt interface between two stoichiometric slabs in vacuum, at 0 K, with the film strained to the substrate. Indices are on the axes of each space group's standard setting. Each crystal was relaxed beforehand in r²SCAN+rVV10 in VASP. The learned potential PET-MAD ranked its faces and endings, and with D3 chose the arrangement, and but for magnetic metals and some other magnets set the film's thinning and inner displacements and each slab's far face, which DFT holds as they are. r²SCAN+rVV10 in our DFT code (PAW, 480 eV, dipole correction) relaxed up to 6 Å on each side of the interface, and the same atoms of each slab alone, for up to three pairs of endings. The values are those of the pair with the highest work of separation less the cost of its two cuts, which is the potential's less what the bare slabs gain in DFT. Band edges are those of the unstrained bulk crystals in HSE06, plus any spin–orbit shift, lined up by the atoms' potentials in each slab's middle, and followed to the interface along any field there. The spin–orbit shifts of Bi₂Se₃ are HSE06's own, on that build. They're how far the whole zone's edges move, against the mean potential, when the coupling is turned on. The spin–orbit shifts of SrV₂O₆ are from r²SCAN in VASP.", "check_against_measurements": {"summary": "The valence offsets were compared with published measurements on 103 pairs, whatever face was measured, and the conduction offsets on 40, many of them derived from measured gaps. They were 0.91 and 0.93 eV off (root mean square). Half of the valence offsets were within 0.38 eV, but 19 missed by over 1 eV, and the worst by 3.9 eV. Sorted afterwards, those with a face that is said to be made neutral by a partly filled plane, or with a warning of a field, did no better than predicting no change, and those with a gap of over 6 eV were about 1.2 eV off. The work and the dipole are unchecked. About a fifth of the library was added after this comparison: most of its magnets, ordered alloys and semimetals, every crystal of over 24 atoms, and those with Pr, Nd or a noble gas.", "properties": {"valence offset": {"bar": "missed, with a mean error in a change of 0.92 eV, against a bar of 0.35 and 1.76 for predicting no change", "least_change_taken_as_resolved": "0.95 eV"}, "conduction offset": {"bar": "missed, with a mean error in a change of 0.70 eV, against a bar of 0.35 and 1.42 for predicting no change", "least_change_taken_as_resolved": "0.95 eV"}}}, "known_limit": "Our DFT code often warns that a k-mesh, which is shifted off Γ, lacks the crystal's symmetry. For 107 bulk crystals with that warning, the HSE06 gaps were within 0.1 eV of VASP's. Its effect on the slabs is untested.", "warnings": ["Only those faces of SrV₂O₆ that have small cells were tried, so it may have one of lower energy.", "Nothing tests how far the two crystals would react in time, or whether this interface could be grown. Other faces, endings or oxygen contents can give very different values."], "caution": "Some of these results are doubtful; see the notes after them.", "substrate": {"formula": "SrV2O6", "space_group": "Pnma", "lattice_lengths_A": [9.663, 3.646, 12.536], "face": "(100)", "cells_in_the_ending": 1, "outer_planes_before_relaxing": "O, VO at 1.8 Å, O at 2.0 Å, SrO at 2.8 Å (the cut goes through a plane of V₂O₃, and leaves it partly filled, with VO)", "on_the_relaxed_bare_face": "each element's outermost atom lies at a depth of 0.0 Å for O, 1.5 Å for V and 2.9 Å for Sr", "hse06_gap_eV": 4.19, "r2scan_rvv10_gap_without_spin_orbit_coupling_eV": 2.97, "spin_orbit_coupling_included": true, "bare_ionisation_energy_eV": 10.02, "bare_electron_affinity_eV": 5.83}, "film": {"formula": "Bi2Se3", "space_group": "R-3m", "lattice_lengths_A": [4.148, 4.148, 29.205], "face": "(0001)", "cells_in_the_ending": 1, "outer_planes_before_relaxing": "Se, Bi at 1.6 Å", "on_the_relaxed_bare_face": "each element's outermost atom lies at a depth of 0.0 Å for Se and 1.5 Å for Bi", "note": "The lattice lengths are the unstrained crystal's, and the bare levels the strained film's.", "hse06_gap_eV": null, "r2scan_rvv10_gap_without_spin_orbit_coupling_eV": 0.57, "spin_orbit_coupling_included": true, "bare_ionisation_energy_eV": null, "bare_electron_affinity_eV": null}, "fit": "6 cells of Bi₂Se₃(0001) on 2 of SrV₂O₆(100), with [10-10] along [010], in 91.4 Å² and 234 atoms; the film is strained by +1.5% and +0.8% in the plane and −0.9% along its normal", "values": {"valence_offset_eV": null, "conduction_offset_eV": null, "work_of_separation_J_per_m2": 0.13, "shortest_distance_across_A": 2.83, "interface_dipole_eV": -0.53, "alignment": null}, "standard_errors": {"valence_offset_eV": null, "conduction_offset_eV": null, "interface_dipole_eV": 0.2}, "definitions": {"valence_offset_eV": "The film's valence edge less the substrate's.", "conduction_offset_eV": "The film's conduction edge less the substrate's.", "work_of_separation_J_per_m2": "The energy to part the interface into two relaxed slabs, with the film still strained.", "shortest_distance_across_A": "The shortest distance between an atom of the substrate and one of the film.", "interface_dipole_eV": "How far joining raises the film's levels against the substrate's, from where a common vacuum level puts them.", "standard_errors": "Rough allowances for tied endings, a field in a slab, charge in r²SCAN's bands or a semimetal's gap on the k-mesh. They aren't statistical, and leave out the method's own error."}, "search": ["the learned potential PET-MAD, with D3's dispersion, relaxed 32 placings, and has a work of separation of 0.22 J/m² for this one", "SrV₂O₆ ends, before relaxing and in one cell of its face, in O, VO at 1.8 Å, O at 2.0 Å, SrO at 2.8 Å (the cut goes through a plane of V₂O₃, and leaves it partly filled, with VO)", "Bi₂Se₃ ends, before relaxing and in one cell of its face, in Se, Bi at 1.6 Å"], "other_endings": [], "bonding": "shortest distance across 2.83 Å (Se–O, the film's atom first); contacts within 1.17 times their covalent radii and 0.7 Å of both atoms' shortest: none", "structure": {"cell_A": [[7.292, 0.0, 0.0], [0.0, 12.536, 0.0], [0.0, 0.0, 64.0]], "symbols": "O V O O O Sr O O V V O O O Sr O O O V V O O O Sr O O O V V O O O Sr O O O V V O O O Sr O O O V V O O O Sr O O O V V O O O Sr O O O V V O O Sr O O O V O O V O O O Sr O O V V O O O Sr O O O V V O O O Sr O O O V V O O O Sr O O O V V O O O Sr O O O V V O O O Sr O O O V V O O O Sr O O O V V O O Sr O O O V O Se Bi Se Bi Se Se Bi Se Bi Se Se Bi Se Bi Se Se Bi Se Bi Se Se Bi Se Bi Se Se Bi Se Bi Se Se Bi Se Bi Se Se Bi Se Bi Se Se Bi Se Bi Se Se Bi Se Bi Se Se Bi Se Bi Se Se Bi Se Bi Se Se Bi Se Bi Se Se Bi Se Bi Se Se Bi Se Bi Se Se Bi Se Bi Se Se Bi Se Bi Se Se Bi Se Bi Se", "substrate_atoms": 144, "positions_from_the_learned_potential_A": [[2.73, 7.79, 6.82], [2.73, 8.05, 8.37], [2.73, 9.72, 8.67], [0.91, 7.6, 8.8], [2.73, 0.28, 9.44], [0.91, 11.0, 9.76], [2.73, 7.03, 10.25], [2.74, 2.77, 10.46], [0.91, 7.4, 10.71], [2.73, 1.18, 10.83], [0.92, 8.89, 11.31], [0.91, 0.88, 11.35], [2.73, 11.16, 11.6], [2.73, 4.69, 12.07], [0.91, 6.29, 12.03], [2.73, 1.16, 12.91], [0.91, 3.21, 13.0], [2.73, 10.92, 13.23], [0.91, 1.59, 13.27], [2.74, 9.3, 13.55], [0.91, 11.39, 13.56], [2.73, 5.99, 14.23], [0.91, 7.79, 14.5], [0.91, 1.33, 14.92], [2.73, 11.71, 15.11], [2.73, 3.58, 15.33], [0.91, 11.42, 15.59], [2.73, 5.15, 15.7], [0.91, 9.85, 15.96], [0.91, 5.44, 16.18], [2.73, 7.6, 16.38], [2.73, 1.52, 16.79], [0.91, 12.26, 17.06], [2.73, 5.15, 17.75], [0.91, 3.06, 17.8], [2.73, 7.85, 18.03], [0.91, 4.69, 18.09], [2.73, 9.47, 18.33], [0.91, 7.38, 18.38], [2.73, 0.28, 19.06], [0.91, 11.02, 19.33], [0.91, 4.94, 19.75], [2.73, 7.09, 19.94], [2.73, 2.69, 20.16], [0.91, 7.38, 20.42], [2.73, 1.11, 20.53], [0.91, 8.96, 20.8], [0.91, 0.83, 21.01], [2.73, 11.21, 21.21], [2.73, 4.75, 21.62], [0.91, 6.55, 21.9], [2.73, 1.13, 22.58], [0.9, 3.23, 22.57], [2.74, 11.0, 22.86], [0.91, 1.61, 22.9], [2.74, 9.37, 23.14], [0.91, 11.42, 23.23], [2.73, 6.29, 24.14], [0.91, 7.92, 23.98], [0.89, 1.4, 24.54], [2.74, 11.7, 24.8], [2.74, 3.67, 24.74], [0.91, 11.37, 25.31], [2.74, 5.14, 25.39], [0.92, 9.78, 25.66], [0.91, 5.46, 25.91], [2.74, 1.52, 26.29], [0.93, 12.27, 26.71], [2.74, 4.86, 27.28], [0.92, 2.8, 27.53], [0.92, 4.47, 27.72], [1.04, 4.88, 29.26], [6.38, 7.79, 6.82], [6.38, 8.05, 8.37], [6.38, 9.72, 8.67], [4.55, 7.6, 8.8], [6.38, 0.28, 9.44], [4.56, 11.0, 9.76], [6.38, 7.03, 10.25], [6.38, 2.77, 10.46], [4.56, 7.4, 10.71], [6.38, 1.18, 10.83], [4.56, 8.89, 11.31], [4.56, 0.88, 11.35], [6.38, 11.16, 11.6], [6.38, 4.69, 12.07], [4.56, 6.29, 12.03], [6.38, 1.16, 12.91], [4.56, 3.21, 13.0], [6.38, 10.92, 13.23], [4.56, 1.59, 13.27], [6.38, 9.3, 13.55], [4.56, 11.39, 13.56], [6.38, 5.99, 14.23], [4.56, 7.79, 14.5], [4.56, 1.33, 14.92], [6.38, 11.71, 15.11], [6.38, 3.58, 15.33], [4.56, 11.42, 15.59], [6.38, 5.15, 15.7], [4.56, 9.85, 15.96], [4.56, 5.44, 16.18], [6.38, 7.6, 16.38], [6.38, 1.52, 16.79], [4.56, 12.26, 17.06], [6.38, 5.15, 17.75], [4.56, 3.06, 17.8], [6.38, 7.85, 18.03], [4.56, 4.69, 18.09], [6.38, 9.47, 18.33], [4.56, 7.38, 18.38], [6.38, 0.28, 19.06], [4.56, 11.02, 19.33], [4.56, 4.94, 19.75], [6.38, 7.09, 19.94], [6.38, 2.69, 20.16], [4.56, 7.38, 20.42], [6.38, 1.11, 20.53], [4.56, 8.96, 20.8], [4.56, 0.83, 21.01], [6.38, 11.21, 21.21], [6.38, 4.75, 21.62], [4.56, 6.55, 21.9], [6.38, 1.12, 22.57], [4.57, 3.22, 22.56], [6.38, 11.0, 22.86], [4.56, 1.61, 22.9], [6.37, 9.38, 23.14], [4.56, 11.43, 23.23], [6.39, 6.26, 24.14], [4.56, 7.9, 24.0], [4.58, 1.4, 24.54], [6.38, 11.69, 24.81], [6.38, 3.65, 24.82], [4.56, 11.37, 25.31], [6.38, 5.14, 25.42], [4.56, 9.78, 25.66], [4.56, 5.47, 25.91], [6.38, 1.49, 26.38], [4.55, 12.27, 26.71], [6.38, 4.9, 27.37], [4.55, 2.81, 27.53], [4.55, 4.48, 27.72], [4.43, 4.89, 29.27], [3.95, 9.39, 57.18], [1.53, 9.39, 55.66], [2.75, 7.3, 53.74], [0.33, 7.29, 51.84], [1.54, 9.38, 50.31], [2.74, 7.29, 47.57], [0.31, 7.29, 46.04], [1.53, 9.38, 44.12], [2.76, 7.29, 42.2], [0.33, 7.29, 40.66], [1.52, 9.38, 37.93], [2.74, 7.29, 36.39], [0.34, 7.29, 34.51], [1.55, 9.37, 32.55], [2.77, 7.29, 31.05], [3.95, 1.03, 57.18], [1.53, 1.03, 55.66], [2.75, 11.47, 53.74], [0.33, 11.47, 51.84], [1.54, 1.02, 50.31], [2.74, 11.47, 47.57], [0.31, 11.47, 46.04], [1.53, 1.02, 44.12], [2.76, 11.47, 42.2], [0.33, 11.47, 40.66], [1.52, 1.03, 37.93], [2.74, 11.47, 36.39], [0.3, 11.46, 34.53], [1.54, 1.03, 32.57], [2.77, 11.47, 31.05], [0.31, 11.48, 57.18], [5.17, 11.48, 55.66], [6.4, 9.39, 53.74], [3.97, 9.38, 51.84], [5.19, 11.47, 50.31], [6.38, 9.38, 47.57], [3.96, 9.38, 46.04], [5.18, 11.47, 44.12], [6.4, 9.38, 42.2], [3.97, 9.38, 40.66], [5.17, 11.47, 37.93], [6.39, 9.38, 36.39], [3.95, 9.42, 34.53], [5.2, 11.49, 32.54], [6.4, 9.37, 31.06], [3.95, 5.21, 57.18], [1.53, 5.21, 55.66], [2.75, 3.12, 53.74], [0.33, 3.11, 51.84], [1.54, 5.2, 50.31], [2.74, 3.12, 47.57], [0.31, 3.12, 46.04], [1.53, 5.2, 44.12], [2.76, 3.11, 42.2], [0.33, 3.11, 40.66], [1.52, 5.2, 37.93], [2.74, 3.12, 36.39], [0.34, 3.11, 34.51], [1.54, 5.2, 32.56], [2.77, 3.06, 31.09], [0.31, 3.12, 57.18], [5.17, 3.12, 55.66], [6.4, 1.03, 53.74], [3.97, 1.02, 51.84], [5.19, 3.11, 50.31], [6.38, 1.03, 47.57], [3.96, 1.03, 46.04], [5.18, 3.11, 44.12], [6.4, 1.02, 42.2], [3.97, 1.02, 40.66], [5.17, 3.12, 37.93], [6.39, 1.03, 36.39], [3.97, 1.01, 34.52], [5.16, 3.11, 32.6], [6.41, 1.05, 31.03], [0.31, 7.3, 57.18], [5.17, 7.3, 55.66], [6.4, 5.21, 53.74], [3.97, 5.2, 51.84], [5.19, 7.29, 50.31], [6.38, 5.2, 47.57], [3.96, 5.2, 46.04], [5.18, 7.29, 44.12], [6.4, 5.2, 42.2], [3.97, 5.2, 40.66], [5.17, 7.29, 37.93], [6.39, 5.2, 36.39], [3.99, 5.2, 34.53], [5.15, 7.31, 32.63], [6.4, 5.25, 31.21]], "relaxed_positions_A": [[2.73, 7.79, 6.82], [2.73, 8.05, 8.37], [2.73, 9.72, 8.67], [0.91, 7.6, 8.8], [2.73, 0.28, 9.44], [0.91, 11.0, 9.76], [2.73, 7.03, 10.25], [2.74, 2.77, 10.46], [0.91, 7.4, 10.71], [2.73, 1.18, 10.83], [0.92, 8.89, 11.31], [0.91, 0.88, 11.35], [2.73, 11.16, 11.6], [2.73, 4.69, 12.07], [0.91, 6.29, 12.03], [2.73, 1.16, 12.91], [0.91, 3.21, 13.0], [2.73, 10.92, 13.23], [0.91, 1.59, 13.27], [2.74, 9.3, 13.55], [0.91, 11.39, 13.56], [2.73, 5.99, 14.23], [0.91, 7.79, 14.5], [0.91, 1.33, 14.92], [2.73, 11.71, 15.11], [2.73, 3.58, 15.33], [0.91, 11.42, 15.59], [2.73, 5.15, 15.7], [0.91, 9.85, 15.96], [0.91, 5.44, 16.18], [2.73, 7.6, 16.38], [2.73, 1.52, 16.79], [0.91, 12.26, 17.06], [2.73, 5.15, 17.75], [0.91, 3.06, 17.8], [2.73, 7.85, 18.03], [0.91, 4.69, 18.09], [2.73, 9.47, 18.33], [0.91, 7.38, 18.38], [2.73, 0.28, 19.06], [0.91, 11.02, 19.33], [0.91, 4.94, 19.75], [2.73, 7.09, 19.94], [2.73, 2.69, 20.16], [0.91, 7.38, 20.42], [2.73, 1.11, 20.53], [0.91, 8.96, 20.8], [0.91, 0.83, 21.01], [2.73, 11.21, 21.21], [2.73, 4.75, 21.62], [0.91, 6.55, 21.9], [2.73, 1.13, 22.58], [0.9, 3.22, 22.58], [2.74, 10.98, 22.86], [0.91, 1.61, 22.9], [2.74, 9.35, 23.13], [0.91, 11.41, 23.22], [2.73, 6.28, 24.07], [0.91, 7.89, 24.01], [0.91, 1.39, 24.54], [2.74, 11.68, 24.79], [2.74, 3.65, 24.72], [0.91, 11.37, 25.31], [2.74, 5.13, 25.35], [0.91, 9.78, 25.66], [0.91, 5.5, 25.84], [2.74, 1.53, 26.38], [0.92, 12.26, 26.71], [2.74, 4.91, 27.23], [0.91, 2.84, 27.46], [0.92, 4.51, 27.68], [1.05, 4.88, 29.22], [6.38, 7.79, 6.82], [6.38, 8.05, 8.37], [6.38, 9.72, 8.67], [4.55, 7.6, 8.8], [6.38, 0.28, 9.44], [4.56, 11.0, 9.76], [6.38, 7.03, 10.25], [6.38, 2.77, 10.46], [4.56, 7.4, 10.71], [6.38, 1.18, 10.83], [4.56, 8.89, 11.31], [4.56, 0.88, 11.35], [6.38, 11.16, 11.6], [6.38, 4.69, 12.07], [4.56, 6.29, 12.03], [6.38, 1.16, 12.91], [4.56, 3.21, 13.0], [6.38, 10.92, 13.23], [4.56, 1.59, 13.27], [6.38, 9.3, 13.55], [4.56, 11.39, 13.56], [6.38, 5.99, 14.23], [4.56, 7.79, 14.5], [4.56, 1.33, 14.92], [6.38, 11.71, 15.11], [6.38, 3.58, 15.33], [4.56, 11.42, 15.59], [6.38, 5.15, 15.7], [4.56, 9.85, 15.96], [4.56, 5.44, 16.18], [6.38, 7.6, 16.38], [6.38, 1.52, 16.79], [4.56, 12.26, 17.06], [6.38, 5.15, 17.75], [4.56, 3.06, 17.8], [6.38, 7.85, 18.03], [4.56, 4.69, 18.09], [6.38, 9.47, 18.33], [4.56, 7.38, 18.38], [6.38, 0.28, 19.06], [4.56, 11.02, 19.33], [4.56, 4.94, 19.75], [6.38, 7.09, 19.94], [6.38, 2.69, 20.16], [4.56, 7.38, 20.42], [6.38, 1.11, 20.53], [4.56, 8.96, 20.8], [4.56, 0.83, 21.01], [6.38, 11.21, 21.21], [6.38, 4.75, 21.62], [4.56, 6.55, 21.9], [6.38, 1.12, 22.57], [4.56, 3.22, 22.57], [6.38, 10.98, 22.86], [4.56, 1.61, 22.91], [6.38, 9.35, 23.13], [4.56, 11.42, 23.22], [6.39, 6.25, 24.08], [4.56, 7.88, 24.02], [4.56, 1.39, 24.55], [6.38, 11.68, 24.79], [6.38, 3.64, 24.79], [4.56, 11.37, 25.31], [6.38, 5.14, 25.38], [4.56, 9.78, 25.65], [4.56, 5.51, 25.84], [6.38, 1.51, 26.4], [4.55, 12.26, 26.71], [6.38, 4.95, 27.31], [4.56, 2.84, 27.46], [4.55, 4.51, 27.68], [4.43, 4.87, 29.22], [3.96, 9.38, 57.25], [1.53, 9.38, 55.73], [2.75, 7.29, 53.81], [0.33, 7.28, 51.91], [1.55, 9.37, 50.38], [2.74, 7.29, 47.64], [0.32, 7.29, 46.11], [1.54, 9.37, 44.19], [2.76, 7.28, 42.27], [0.33, 7.28, 40.73], [1.53, 9.37, 38.0], [2.75, 7.29, 36.46], [0.34, 7.28, 34.54], [1.54, 9.37, 32.61], [2.76, 7.3, 31.1], [3.96, 1.02, 57.25], [1.53, 1.02, 55.73], [2.75, 11.47, 53.81], [0.33, 11.46, 51.91], [1.55, 1.02, 50.38], [2.74, 11.46, 47.64], [0.32, 11.46, 46.11], [1.54, 1.02, 44.19], [2.76, 11.46, 42.27], [0.33, 11.46, 40.73], [1.53, 1.02, 38.0], [2.75, 11.46, 36.46], [0.3, 11.45, 34.56], [1.54, 1.01, 32.63], [2.76, 11.47, 31.08], [0.31, 11.47, 57.25], [5.17, 11.47, 55.73], [6.4, 9.38, 53.81], [3.97, 9.37, 51.91], [5.19, 11.46, 50.38], [6.39, 9.37, 47.64], [3.96, 9.37, 46.11], [5.18, 11.46, 44.19], [6.4, 9.37, 42.27], [3.98, 9.37, 40.73], [5.17, 11.46, 38.0], [6.39, 9.37, 36.46], [3.95, 9.41, 34.56], [5.2, 11.47, 32.6], [6.4, 9.36, 31.1], [3.96, 5.2, 57.25], [1.53, 5.2, 55.73], [2.75, 3.11, 53.81], [0.33, 3.11, 51.91], [1.55, 5.2, 50.38], [2.74, 3.11, 47.64], [0.32, 3.11, 46.11], [1.54, 5.19, 44.19], [2.76, 3.11, 42.27], [0.33, 3.11, 40.73], [1.53, 5.2, 38.0], [2.75, 3.11, 36.46], [0.33, 3.1, 34.55], [1.54, 5.19, 32.62], [2.76, 3.04, 31.13], [0.31, 3.11, 57.25], [5.17, 3.11, 55.73], [6.4, 1.02, 53.81], [3.97, 1.02, 51.91], [5.19, 3.11, 50.38], [6.39, 1.02, 47.64], [3.96, 1.02, 46.11], [5.18, 3.1, 44.19], [6.4, 1.02, 42.27], [3.98, 1.02, 40.73], [5.17, 3.11, 38.0], [6.39, 1.02, 36.46], [3.96, 1.0, 34.55], [5.17, 3.09, 32.66], [6.41, 1.04, 31.07], [0.31, 7.29, 57.25], [5.17, 7.29, 55.73], [6.4, 5.2, 53.81], [3.97, 5.2, 51.91], [5.19, 7.28, 50.38], [6.39, 5.2, 47.64], [3.96, 5.2, 46.11], [5.18, 7.28, 44.19], [6.4, 5.2, 42.27], [3.98, 5.2, 40.73], [5.17, 7.29, 38.0], [6.39, 5.2, 36.46], [3.98, 5.19, 34.57], [5.16, 7.31, 32.67], [6.38, 5.23, 31.24]], "largest_force_eV_per_A": 0.018}, "notes_on_the_results": {"warnings": ["SrV₂O₆'s bare levels, and so the dipole, are those of its partly filled plane, and may be far from a real surface's. So may the line-up, where the crystals hardly bond.", "Over the whole zone, and with spin–orbit coupling, HSE06 leaves Bi₂Se₃ next to no gap, so it has no band edges to line up."], "why_null": "Values of hse06_gap_eV, bare_ionisation_energy_eV, bare_electron_affinity_eV, valence_offset_eV, conduction_offset_eV and alignment that aren't known to be sound are left out."}, "run_times": ["structure search with the learned potential PET-MAD and D3 (234 atoms): 585 s on 16 vCPUs (AMD EPYC).", "r²SCAN+rVV10 potentials and edges of a bulk crystal in our DFT code, 2 runs (5 to 36 atoms): 10 to 26 s each on 16 vCPUs (Intel Xeon).", "HSE06 band edges of a bulk crystal in our DFT code (36 atoms): 17 s on 60 vCPUs (AMD EPYC).", "HSE06 band edges of a bulk crystal in our DFT code (5 atoms): 9 s on 16 vCPUs (AMD EPYC).", "r²SCAN+rVV10 relaxation of a slab in our DFT code, 3 runs (90 to 234 atoms): 45 to 1,543 s each on 16 vCPUs (AMD EPYC).", "r²SCAN+rVV10 single point of a slab in our DFT code (234 atoms): 329 s on 60 vCPUs (AMD EPYC).", "r²SCAN+rVV10 single point of a slab in our DFT code, 2 runs (90 to 144 atoms): 71 to 141 s each on 16 vCPUs (AMD EPYC).", "HSE06 band edges of SrV₂O₆, at listed points and over the zone, in our DFT code (36 atoms): 31 s on 16 vCPUs (AMD EPYC).", "HSE06 band edges of Bi₂Se₃, at listed points and over the zone, in our DFT code (5 atoms): 15 s on 16 vCPUs (AMD EPYC).", "HSE06 band edges of Bi₂Se₃ over the zone, without and with spin–orbit coupling, each started from r²SCAN, in our DFT code (5 atoms): 351 s on 16 vCPUs (Intel Xeon)."]}